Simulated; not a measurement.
{"property": "local vibrational modes of a defect", "host": "wurtzite GaN", "formula": "GaN", "defect": "B on a site of Ga paired with In on a site of Ga", "symbol": "B_Ga–In_Ga", "charge": "+1", "space_group_of_the_host": "P6_3mc", "series": ["Local modes of B on a site of Ga paired with another defect, in wurtzite GaN", "Local modes of B_Ga–In_Ga in wurtzite GaN, by charge", "Local modes of B_Ga–In_Ga(+1) across hosts"], "method": "Every value is calculated by DFT, and not measured, in the plane-wave PAW program VASP 6.6.1, and is in the meta-GGA r²SCAN unless it's under another method's name. The cell has 72 sites, on the lattice of r²SCAN in our DFT code, with one mean-value k-point, a cutoff of 500 eV and the PAW files B_GW, Ga_d_GW, In_d and N_GW_new. Its charge has a uniform background, and its forces no correction for that. Each run began with a rough one in PBEsol, from neutral atoms, whose mismatch in charge can set off a BRMIX warning there. The form and spin that it starts from were the lowest at this charge in HSE06, in a search of many sites, shapes and spins in our DFT code, on an earlier build, in which this charge is stable for some Fermi levels. That leaves out states whose carrier spreads into the host's bands. Such a search misses a lower form in about 4% of cases. r²SCAN relaxed that start, and moved the light atom (B#1) by ±0.02 Å along three axes. The other force constants began as the perfect supercell's in r²SCAN, with guessed springs for new bonds. Those that a local mode needs were then calculated, by further moves along it, until at least 95% of it lay along calculated moves. That analysis is by our own code. To compare methods, the screened hybrid HSE06 and the GGAs PBEsol and RPBE were each set to relax the defect in that cell, and to move it there along the highest of those modes, up to three (only the highest of a degenerate set), allowing for a small change in their shape. All keep that one lattice. Each method's own would change its values. There is no dispersion term, spin–orbit coupling, temperature or zero-point expansion of the lattice.", "lab_check": "For modes of heavier atoms, r²SCAN passed a check against 45 measured lines in semiconductors, with none in an oxide. It found no mode for one. Its harmonic values of the rest were 2.0% off on average and 9% at worst, and its changes between defects in one host were 8% off, with the right sign in 269 of the 270 that were over 3%. HSE06 was about 2% off, and PBEsol and RPBE 3 to 4% too low. Over both H and heavier atoms, 45 isotope shifts were 4.6% off. Most of the measured lines were read in abstracts, reviews and tables, and no mode in a gap of the host's bands was among them.", "known_error": "In 95 defects in oxides, nitrides and other crystals with wide gaps, a cell of about twice this size changed local modes by 0.5% on average and 2.6% at most, but for one that relaxed otherwise. A 2×2×2 k-mesh changed those of about 120 defects by 0.2% on average and 3% at most. Harder PAW files at 950 eV changed 115 defects' modes by 0.5% on average and 7% at most. Moving every atom changed three defects' by at most 0.2%. A mode near a band's edge can count as local in one cell and not in another, and one can be missed if it's weakly localised, above all in a gap, or if it lies mostly on a displaced neighbour. Under 1,000 cm⁻¹ HSE06's values, which come from its forces, are now and then rough. ", "definitions": "A local mode here lies outside the perfect crystal's phonon bands (over 1% above their top, or in a gap and 2.5% clear of them), and has at least 30% of its kinetic energy on the light atoms and their neighbours. The defect's other atoms may have modes of their own, which are given apart, and only where they were calculated and lie over 2% above the bands. The point group is that of the atoms within about 3 Å of the defect, to 0.05 Å. Modes that it makes degenerate are given as one, at their mean, since the cell's shape and its k-points can split them, and can lower the point group too. Wavenumbers are harmonic unless they're called anharmonic, and are for each element's commonest isotope. Whether a mode shows in infrared absorption or Raman scattering isn't calculated. A light atom's force constants and own wavenumbers are with every other atom held, along its three principal axes, and aren't lines of a spectrum. Its quartiles are those of the wavenumbers among which its kinetic energy along that axis is shared once all atoms move. Inside the host's bands these are rough, since they rest mostly on the perfect crystal's force constants, and are no sharp lines. A small v is a vacancy.", "notes": ["In the search this charge was stable over less than 0.15 eV of Fermi levels in HSE06 and not stable in r²SCAN, so it may not occur in equilibrium.", "PBEsol has no values, as by our test it relaxed to another structure, or put the unpaired electrons elsewhere.", "RPBE has no values, as by our test it relaxed to another structure, or put the unpaired electrons elsewhere."], "structure_in_r²SCAN": {"shape": "One B lies 0.50 Å from a 4-fold site of Ga, with 3 N at 1.51 to 1.55 Å. One In lies on a 4-fold site of Ga, with 4 N at 2.10 to 2.16 Å. Those two atoms are 3.19 Å apart.", "point_group": "C1", "atoms_Å": {"B#1": "0.000 0.000 0.000", "N#2": "-1.258 -0.814 -0.154", "N#3": "1.321 -0.740 -0.113", "N#4": "-0.047 1.542 -0.108", "In#5": "-3.151 0.022 0.477", "N#6": "-0.066 0.025 2.705"}, "largest_force_left_eV/Å": 0.004}, "electrons_in_r²SCAN": {"net_spin_μB": 1, "moments_in_the_atoms'_spheres_μB": {"N#6": 0.54}, "least_gap_within_one_spin_at_the_k_point_eV": 0.91, "energies_of_other_net_spins_above_it_unrelaxed_eV": {"3 μB": 3.48}}, "top_of_the_host's_phonon_bands_in_r²SCAN": "742 cm⁻¹, from the force constants of a perfect cell of 156 sites. Those lack the long-range field of the longest longitudinal optical waves, which may lie higher, or in a gap. Without that field a gap among the optical bands can also close, and a mode in it then isn't listed.", "local_modes": [{"r²SCAN_wavenumber_cm⁻¹": 972, "degeneracy": 1, "lies": "31% above the host's phonon bands", "shares_of_its_kinetic_energy": {"B#1": 0.66, "N#2": 0.2, "N#3": 0.09}, "moves_for_a_longest_of_1": {"B#1": "0.98 0.20 0.03", "N#2": "-0.44 -0.22 0.00", "N#3": "-0.31 0.06 -0.02", "N#4": "-0.12 -0.02 -0.01"}, "changes_of_bonds_with_those_moves": {"B#1–N#2": 1.42, "B#1–N#3": -1.05, "B#1–N#4": -0.19}, "direction_of_B#1's_move": "88° from the c axis", "isotopes_in_r²SCAN": [{"change": "¹⁰B in place of ¹¹B at B#1", "wavenumber_cm⁻¹": 1004, "shift_cm⁻¹": 32.0}, {"change": "¹⁵N in place of ¹⁴N at N#2", "wavenumber_cm⁻¹": 966, "shift_cm⁻¹": -6.0}], "by_method_cm⁻¹": {"r²SCAN": 972, "HSE06": 994}, "methods'_range_as_%_of_their_mean": 2.3}, {"r²SCAN_wavenumber_cm⁻¹": 914, "degeneracy": 1, "lies": "23% above the host's phonon bands", "shares_of_its_kinetic_energy": {"B#1": 0.59, "N#3": 0.2, "N#2": 0.11, "N#4": 0.05}, "moves_for_a_longest_of_1": {"B#1": "0.23 -0.97 -0.02", "N#2": "0.24 0.30 -0.01", "N#3": "-0.40 0.32 -0.02", "N#4": "-0.04 0.25 0.02"}, "changes_of_bonds_with_those_moves": {"B#1–N#2": -0.69, "B#1–N#3": -1.18, "B#1–N#4": 1.23}, "direction_of_B#1's_move": "89° from the c axis", "isotopes_in_r²SCAN": [{"change": "¹⁰B in place of ¹¹B at B#1", "wavenumber_cm⁻¹": 941, "shift_cm⁻¹": 27.4}], "by_method_cm⁻¹": {"r²SCAN": 914, "HSE06": 939}, "methods'_range_as_%_of_their_mean": 2.7}, {"r²SCAN_wavenumber_cm⁻¹": 812, "degeneracy": 1, "lies": "9% above the host's phonon bands", "motion": "It's mostly a motion of other atoms, with under a tenth of its kinetic energy on B#1.", "shares_of_its_kinetic_energy": {"N#4": 0.35, "N#3": 0.26, "N#2": 0.25, "B#1": 0.07}, "moves_for_a_longest_of_1": {"B#1": "-0.04 -0.50 -0.01", "N#2": "-0.80 -0.27 0.04", "N#3": "0.84 -0.19 0.07", "N#4": "0.01 1.00 0.06"}, "changes_of_bonds_with_those_moves": {"B#1–N#2": 0.51, "B#1–N#3": 0.61, "B#1–N#4": 1.48}, "isotopes_in_r²SCAN": [{"change": "¹⁰B in place of ¹¹B at B#1", "wavenumber_cm⁻¹": 815, "shift_cm⁻¹": 2.2}], "by_method_cm⁻¹": {"r²SCAN": 812, "HSE06": 824}, "methods'_range_as_%_of_their_mean": 1.4}, {"r²SCAN_wavenumber_cm⁻¹": 514, "degeneracy": 1, "lies": "in the gap between the host's phonon bands, from 342 to 538 cm⁻¹", "motion": "It's mostly a motion of other atoms, with under a tenth of its kinetic energy on B#1.", "shares_of_its_kinetic_energy": {"N#2": 0.38, "N#3": 0.33, "N#4": 0.18}, "moves_for_a_longest_of_1": {"B#1": "-0.22 -0.02 -0.01", "N#2": "-0.65 0.72 0.24", "N#3": "-0.53 -0.69 -0.31", "N#4": "0.67 -0.02 0.11", "In#5": "0.06 -0.03 -0.03"}}, {"r²SCAN_wavenumber_cm⁻¹": 490, "degeneracy": 1, "lies": "in the gap between the host's phonon bands, from 342 to 538 cm⁻¹", "motion": "It's mostly a motion of other atoms, with under a tenth of its kinetic energy on B#1.", "shares_of_its_kinetic_energy": {"N#4": 0.45, "N#3": 0.39}, "moves_for_a_longest_of_1": {"B#1": "0.02 -0.10 0.05", "N#2": "-0.04 0.03 0.14", "N#3": "-0.13 -0.20 0.91", "N#4": "0.23 0.01 -0.97"}, "changes_of_bonds_with_those_moves": {"B#1–N#3": -0.14, "B#1–N#4": 0.17}}, {"r²SCAN_wavenumber_cm⁻¹": 485, "degeneracy": 1, "lies": "in the gap between the host's phonon bands, from 342 to 538 cm⁻¹", "motion": "It's mostly a motion of other atoms, with under a tenth of its kinetic energy on B#1.", "shares_of_its_kinetic_energy": {"N#2": 0.48, "N#4": 0.19, "N#3": 0.18}, "moves_for_a_longest_of_1": {"B#1": "0.14 0.05 0.06", "N#2": "0.01 0.18 -0.98", "N#3": "0.01 -0.09 0.60", "N#4": "0.36 0.01 0.51"}, "changes_of_bonds_with_those_moves": {"B#1–N#2": 0.15}, "isotopes_in_r²SCAN": [{"change": "¹⁵N in place of ¹⁴N at N#2", "wavenumber_cm⁻¹": 477, "shift_cm⁻¹": -7.8}]}, {"r²SCAN_wavenumber_cm⁻¹": 423, "degeneracy": 1, "lies": "in the gap between the host's phonon bands, from 342 to 538 cm⁻¹", "shares_of_its_kinetic_energy": {"B#1": 0.31, "N#2": 0.19, "N#4": 0.18, "N#3": 0.13}, "moves_for_a_longest_of_1": {"B#1": "-0.06 -0.02 1.00", "N#2": "-0.01 -0.04 0.69", "N#3": "-0.06 0.00 0.57", "N#4": "-0.09 -0.01 0.67", "N#6": "0.00 0.00 0.06"}, "direction_of_B#1's_move": "4° from the c axis", "isotopes_in_r²SCAN": [{"change": "¹⁰B in place of ¹¹B at B#1", "wavenumber_cm⁻¹": 428, "shift_cm⁻¹": 5.8}]}, {"r²SCAN_wavenumber_cm⁻¹": 419, "degeneracy": 1, "lies": "in the gap between the host's phonon bands, from 342 to 538 cm⁻¹", "shares_of_its_kinetic_energy": {"N#4": 0.24, "N#2": 0.22, "B#1": 0.18, "N#3": 0.18}, "moves_for_a_longest_of_1": {"B#1": "-0.99 -0.09 -0.08", "N#2": "-0.82 -0.32 -0.40", "N#3": "-0.82 0.18 0.23", "N#4": "-1.00 -0.07 0.02", "In#5": "0.08 -0.03 -0.01"}, "isotopes_in_r²SCAN": [{"change": "¹⁰B in place of ¹¹B at B#1", "wavenumber_cm⁻¹": 423, "shift_cm⁻¹": 3.5}]}, {"r²SCAN_wavenumber_cm⁻¹": 412, "degeneracy": 1, "lies": "in the gap between the host's phonon bands, from 342 to 538 cm⁻¹", "shares_of_its_kinetic_energy": {"N#4": 0.25, "B#1": 0.2, "N#3": 0.18, "N#2": 0.17}, "moves_for_a_longest_of_1": {"B#1": "0.09 -1.00 -0.02", "N#2": "-0.02 -0.83 -0.07", "N#3": "0.17 -0.83 -0.08", "N#4": "0.11 -0.99 0.12"}, "isotopes_in_r²SCAN": [{"change": "¹⁰B in place of ¹¹B at B#1", "wavenumber_cm⁻¹": 416, "shift_cm⁻¹": 3.7}]}], "light_atoms_in_r²SCAN": [{"atom": "B#1", "neighbours_Å": {"N#2": 1.506, "N#3": 1.518, "N#4": 1.546}, "principal_axes": [{"axis": "-0.99 -0.15 -0.03", "force_constant_eV/Å²": 28.5, "own_wavenumber_cm⁻¹": 838, "quartiles_cm⁻¹": [510, 970, 970]}, {"axis": "-0.15 0.99 0.02", "force_constant_eV/Å²": 24.7, "own_wavenumber_cm⁻¹": 782, "quartiles_cm⁻¹": [410, 910, 910]}, {"axis": "-0.02 -0.02 1.00", "force_constant_eV/Å²": 14.7, "own_wavenumber_cm⁻¹": 602, "quartiles_cm⁻¹": [420, 650, 720]}]}], "bonds_by_method_Å": {"mean from B#1 to N#2, N#3 and N#4": {"r²SCAN": 1.523, "HSE06": 1.522}}, "host_crystal": {"primitive_cell_Å": ["3.1839 0.0000 0.0000", "-1.5920 2.7574 0.0000", "0.0000 0.0000 5.1846"], "supercell_matrices": {"72 sites": [[-2, 1, 1], [2, -1, 1], [3, 3, 1]]}}, "run_times": ["r²SCAN relaxation, force constants and local modes, in VASP, in the small cell (72 atoms): 17,708 s on 16 vCPUs (AMD EPYC).", "HSE06 relaxation and displacements, in VASP, in the small cell (72 atoms): 6,779 s on 32 vCPUs (AMD EPYC).", "PBEsol relaxation and displacements, in VASP, in the small cell (72 atoms): 1,994 s on 16 vCPUs (AMD EPYC).", "RPBE relaxation and displacements, in VASP, in the small cell (72 atoms): 3,513 s on 16 vCPUs (AMD EPYC).", "r²SCAN single point at another spin, in VASP, in the small cell (72 atoms): 281 s on 16 vCPUs (AMD EPYC)."]}